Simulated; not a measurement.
{"film": "amorphous In–Ga–Zn oxide (In:Ga:Zn = 2:3:1)", "defect": "two H in an oxygen vacancy", "series": "Pairs of H in oxygen vacancies in amorphous In–Ga–Zn oxide (In:Ga:Zn = 2:3:1), from site to site", "method": "Plane-wave PAW DFT in our DFT code, at the one k-point (¼, ¼, ¼) and at the film's own fixed lattice. r²SCAN found the structures, with the middle of a smooth cutoff at 330 eV in the searches and then at 540 eV. HSE06, DD-PBE0 and HISS are single points at those structures, at 510 eV. DD-PBE0 has 1/ε∞ = 0.282 of exact exchange, by the film's calculated ε∞, and HISS is a double range-separated hybrid. An even number of electrons was relaxed without spin, and then tested for a lower magnetic state in r²SCAN, but in the hybrids only at saddles with a narrow gap. \"HSE06, relaxed\" is no single point, but has each structure converged again in HSE06. At each charge DFT relaxed starting structures about the site, and for a full shell that stayed there a learned potential proposed more. The lowest form at the site was taken, which needn't be the lowest in the cell. Where hops were searched, it then settled, step by step, into any lower minimum that it reaches with its electrons kept, either over less than 0.2 eV or, if that minimum is no hop away, by a way no higher than its lowest hop. Values are for the settled form unless they say otherwise. At charge 0 only forms with both H on metals were searched, and others may lie lower. At +2, which was searched less widely, the pair is H₂, or one H on metal with a hydroxyl near it. A hop moves an O or H by over 1.5 Å to another site, or changes what an H is bonded to. It keeps any trapped electrons at every minimum and saddle on its way, and in r²SCAN has a barrier back of at least 0.15 eV. Its barrier is r²SCAN's highest saddle over the start, with no zero-point energy or correction for images. Where it has several, those within 0.1 eV of that one were tested too, and some lower ones, as where its prefactor is large. Its rate adds the waiting time over any of them that lengthens the wait by a quarter or more in some method. An untested one may still be the slowest. A rate is along that one way, and counts no time in any minimum but the start. A hop's end may fall further. A single hop may be undone, so these aren't the activation energies of diffusion. Climbing-image nudged elastic bands (NEBs) ran towards the likeliest neighbouring minima. A saddle was sought at each hump, and any that converged was relaxed down both sides, until saddles, or NEBs with no hump, joined the two ends, or a few rounds had run. The lowest hops found are given, with each sort of end in turn. Rates are from harmonic transition-state theory with quantum modes and no thermal expansion, times Skodje and Truhlar's tunnelling factor for a parabolic barrier. A prefactor is one saddle's rate divided by exp(−barrier/kT), so it includes the zero-point energy, which the barrier leaves out. Every method's rate has r²SCAN's prefactor, in which any other mode within 15 cm⁻¹ of zero counts as 15. The modes are the whole cell's, at the lower cutoff. Structures and charges are r²SCAN's. In, Ga and Zn count as bonded to O within 2.65, 2.35 and 2.5 Å, and to H within 2.45, 2.2 and 2.25. A bond to O is broken or made if it passes that by 0.15 Å on both sides. Coordinates are in Å from the O, the vacant site, the H or the middle of two H.", "film's_making": "The film is modelled by 8 cubic, periodic and stoichiometric cells of 174 atoms, with no surface and no hydrogen of their own. A learned potential cooled each from a melt, at 10 K/ps from 1,900 to 700 K, at no pressure. r²SCAN relaxed the cells to zero pressure, though a cube keeps a shear stress of about 1 GPa, and aged them: it put a vacancy (neutral, and +2) or a proton at each O, or a hydride beside each metal atom, relaxed, undid that and relaxed again, and kept any form that was over 0.04 eV lower with no O–O or metal–metal bond. A wider search can still find lower ones. A sputtered or ALD film isn't made so, and its structure may differ.", "known_errors": "At 34 sites r²SCAN's search was repeated with twice the effort and another seed. Of their 50 lowest barriers, 37 stayed within 0.05 eV. The rest moved by a median of 24%, and three several-fold, mostly as the defect began in another form. At the full cutoff and with opposite finite differences, 12 hops' r²SCAN prefactors moved by 0.08 of a decade (root mean square; 20%), but the harmonic approximation itself wasn't tested. Converged again in cells eight times as large, in r²SCAN at the lower cutoff, 61 barriers moved by 0.10 eV (root mean square; 12% of their mean), and most where the defect rearranges the film widely. Nine more had saddles whose filled level lay over r²SCAN's conduction edge or within 0.3 eV of it, and at least four of those ionised. Even with their electrons kept at the defect, the nine fell by 25% on average (17% in HSE06 at those structures), and two by over 75%. At the same structures, 31 r²SCAN barriers differed in VASP by 0.05 eV (root mean square; 6%). Against the RPA at the same structures, 36 barriers of defects with H were on average 12% lower in r²SCAN, and 7 to 8% in HSE06 and DD-PBE0, while HISS's scattered by 12%. For 24 of bare vacancies, the root mean square difference was 5% in HSE06 and DD-PBE0, 10% in r²SCAN and 14% in HISS.", "lab_check": "We found no measured barrier or rate that is known to be this defect's, so these values are unchecked. Models of films' anneals and transistors' drift that were built on like calculations have missed their tests against measurements.", "cell": {"atoms": "In24 Ga36 Zn12 O102", "side_Å": 13.04, "film's_density_g/cm³": 5.81}, "site": "cell 4, site 168 (In2Ga), an O that was chosen at random, apart from its cell's others", "charges": [{"charge": "0", "start": {"vacant_O_site_in_the_perfect_film": {"its_metals_(and_how_many_O_each_has)": "Ga at 1.83 Å (4 O), In at 2.01 Å (4 O), In at 2.33 Å (6 O)", "Bader_charge_e": -1.3, "electron's_potential_energy_over_the_mean_at_O_eV": 0.05}, "hydrogen_is": "two H on metals", "hydrogen": [{"nearest_O_Å": 2.476, "its_metals": "In at 1.72 Å (3 O), Ga at 2.01 Å (3 O)", "other_H_Å": 2.41, "Bader_charge_e": -0.39}, {"nearest_O_Å": 2.563, "its_metals": "Ga at 1.59 Å (3 O), In at 1.99 Å (4 O)", "other_H_Å": 2.41, "Bader_charge_e": -0.45}]}, "search": "31 relaxations at neighbouring places, 17 NEBs and 22 saddles", "hops": [{"hop": "H moves among the metals", "saddles_on_the_way": 1, "H_moves_Å": [1.21, 2.16], "film's_change": {"furthest_move": "O by 1.04 Å", "move_over_0.5_Å": "2 O and 1 In", "bonds_made": "1 In–O"}, "saddle": {"its_unstable_mode_moves_most": "H", "hydrogen": [{"nearest_O_Å": 2.527, "its_metals": "Ga at 1.70 Å (3 O), In at 1.87 Å (4 O)", "other_H_Å": 2.375, "Bader_charge_e": -0.46}, {"nearest_O_Å": 2.336, "its_metals": "In at 1.87 Å (4 O), Ga at 1.95 Å (3 O), Zn at 2.01 Å (4 O)", "other_H_Å": 2.375, "Bader_charge_e": -0.47}], "atoms_within_3.5_Å_of_the_moving_H_xyz": "H 0.00 0.00 0.00; In -0.32 1.58 -0.95; Ga 1.51 -1.23 -0.15; Zn 0.20 0.47 1.94; O -0.02 -2.30 -0.41; H 2.34 0.24 -0.36; O 0.79 2.16 0.83; O 1.20 -1.43 1.70; O -2.23 0.73 -1.20; Ga -0.18 -2.98 1.41; O 0.83 1.80 -2.64; O -1.30 0.21 3.11; Ga -0.99 -2.67 -1.96", "imaginary_wavenumber_cm⁻¹": 253}, "end": {"hydrogen_is": "two H on metals", "hydrogen": [{"nearest_O_Å": 2.589, "its_metals": "Ga at 1.61 Å (3 O), In at 2.10 Å (4 O)", "other_H_Å": 2.719, "Bader_charge_e": -0.46}, {"nearest_O_Å": 2.459, "its_metals": "Zn at 1.62 Å (3 O), In at 1.94 Å (4 O)", "other_H_Å": 2.719, "Bader_charge_e": -0.42}]}, "end_over_the_start_eV": {"r²SCAN": 0.31, "HSE06": 0.4, "DD-PBE0": 0.43, "HISS": 0.54, "HSE06, relaxed": 0.41}, "barrier_eV": {"r²SCAN": 0.5, "HSE06": 0.54, "DD-PBE0": 0.58, "HISS": 0.71, "HSE06, relaxed": 0.55}, "barrier's_range_across_methods": {"eV": 0.21, "percent_of_their_mean": 36}, "zero-point_change_eV": -0.05, "rates": {"100 °C": {"prefactor_THz": 6.1, "log10_of_the_rate_per_second": {"r²SCAN": 6.0, "HSE06": 5.4, "DD-PBE0": 5.0, "HISS": 3.2, "HSE06, relaxed": 5.3}, "range_in_decades": 2.8, "H's_rate_over_D's": 1.3}, "250 °C": {"prefactor_THz": 4.4, "log10_of_the_rate_per_second": {"r²SCAN": 7.8, "HSE06": 7.4, "DD-PBE0": 7.1, "HISS": 5.8, "HSE06, relaxed": 7.3}, "range_in_decades": 2.0, "H's_rate_over_D's": 1.3}, "400 °C": {"prefactor_THz": 3.7, "log10_of_the_rate_per_second": {"r²SCAN": 8.8, "HSE06": 8.5, "DD-PBE0": 8.2, "HISS": 7.2, "HSE06, relaxed": 8.4}, "range_in_decades": 1.6, "H's_rate_over_D's": 1.2}}}, {"hop": "from two H on metals to one H on metal and a hydroxyl", "saddles_on_the_way": 1, "H_moves_Å": [0.96, 0.29], "film's_change": {"furthest_move": "O by 0.66 Å", "move_over_0.5_Å": "1 O", "bonds_broken": "1 Ga–O"}, "saddle": {"its_unstable_mode_moves_most": "H", "hydrogen": [{"nearest_O_Å": 1.312, "next_O_Å": 2.84, "between_those_O_Å": 3.11, "nearest_O's_metals": "Ga at 1.91 Å (3 O), Zn at 2.04 Å (4 O), In at 2.22 Å (5 O)", "its_metals": "In at 1.92 Å (3 O), Ga at 2.15 Å (3 O)", "other_H_Å": 2.713, "Bader_charge_e": 0.11}, {"nearest_O_Å": 2.495, "its_metals": "Ga at 1.57 Å (3 O), In at 2.03 Å (4 O)", "other_H_Å": 2.713, "Bader_charge_e": -0.44}], "atoms_within_3.5_Å_of_the_moving_H_xyz": "H 0.00 0.00 0.00; O -0.90 -0.87 0.40; In 1.15 1.41 -0.61; Ga -0.97 -1.21 -1.48; Zn -2.20 0.55 1.09; In 0.07 -0.93 2.40; H -1.42 0.04 -2.31; O -2.06 1.95 -0.21; O -1.03 0.81 2.67; O 0.39 -2.15 -2.13; O 1.53 2.79 0.91; O 2.01 -0.14 2.69; O 3.25 0.99 -0.23", "imaginary_wavenumber_cm⁻¹": 974}, "end": {"hydrogen_is": "one H on metal and a hydroxyl", "hydrogen": [{"nearest_O_Å": 1.024, "next_O_Å": 2.79, "between_those_O_Å": 2.81, "nearest_O's_metals": "Ga at 1.97 Å (3 O), Zn at 2.09 Å (4 O), In at 2.32 Å (5 O)", "other_H_Å": 2.88, "Bader_charge_e": 0.44}, {"nearest_O_Å": 2.481, "its_metals": "Ga at 1.56 Å (3 O), In at 2.02 Å (4 O)", "other_H_Å": 2.88, "Bader_charge_e": -0.43}], "trapped_electrons": {"of_the_highest_filled_level": "In with 3 O has 29% (and gains 0.93 e)"}}, "end_over_the_start_eV": {"r²SCAN": 0.78, "HSE06": 0.72, "DD-PBE0": 0.73, "HISS": 0.79, "HSE06, relaxed": 0.71}, "barrier_eV": {"r²SCAN": 0.95, "HSE06": 0.94, "DD-PBE0": 0.96, "HISS": 1.02, "HSE06, relaxed": 0.95}, "barrier's_range_across_methods": {"eV": 0.08, "percent_of_their_mean": 9}, "zero-point_change_eV": -0.03, "rates": {"100 °C": {"prefactor_THz": 31.0, "log10_of_the_rate_per_second": {"r²SCAN": 0.6, "HSE06": 0.8, "DD-PBE0": 0.6, "HISS": -0.3, "HSE06, relaxed": 0.7}, "range_in_decades": 1.1, "H's_rate_over_D's": 2.4}, "250 °C": {"prefactor_THz": 18.0, "log10_of_the_rate_per_second": {"r²SCAN": 4.1, "HSE06": 4.2, "DD-PBE0": 4.0, "HISS": 3.4, "HSE06, relaxed": 4.1}, "range_in_decades": 0.8, "H's_rate_over_D's": 1.8}, "400 °C": {"prefactor_THz": 14.0, "log10_of_the_rate_per_second": {"r²SCAN": 6.0, "HSE06": 6.1, "DD-PBE0": 6.0, "HISS": 5.5, "HSE06, relaxed": 6.1}, "range_in_decades": 0.6, "H's_rate_over_D's": 1.6}}}, {"hop": "from two H on metals to H₂", "saddles_on_the_way": 3, "H_moves_Å": [2.18, 4.05], "film's_change": {"furthest_move": "O by 1.51 Å", "move_over_0.5_Å": "4 O and 1 In", "bonds_broken": "3 Ga–O", "bonds_made": "1 In–O and 1 Ga–O"}, "saddle": {"its_unstable_mode_moves_most": "H", "hydrogen": [{"nearest_O_Å": 2.611, "its_metals": "In at 2.11 Å (5 O), In at 2.27 Å (5 O)", "other_H_Å": 1.331, "Bader_charge_e": -0.4}, {"nearest_O_Å": 2.479, "its_metals": "Ga at 1.83 Å (3 O), In at 1.95 Å (3 O)", "other_H_Å": 1.331, "Bader_charge_e": -0.27}], "atoms_within_3.5_Å_of_the_moving_H_xyz": "H 0.00 0.00 0.00; H 0.59 -0.87 0.82; Ga -1.40 -0.69 -0.95; In 0.37 1.88 -0.35; O -2.10 -1.06 0.79; O -0.36 -1.79 -1.91; O 2.33 1.29 0.15; In -0.53 -0.64 2.59; O -1.45 1.22 2.56; Ga 3.14 -0.12 -0.69; Zn -2.89 0.84 1.29; O 2.38 -0.30 -2.32; O 1.37 0.28 3.07; O 0.75 3.15 1.20; O -2.64 2.26 0.01", "imaginary_wavenumber_cm⁻¹": 1100}, "end": {"hydrogen_is": "H₂", "hydrogen": [{"nearest_O_Å": 2.224, "its_metals": "In at 2.43 Å (5 O)", "other_H_Å": 0.753, "Bader_charge_e": 0.04}, {"nearest_O_Å": 2.27, "its_metals": "In at 2.39 Å (5 O)", "other_H_Å": 0.753, "Bader_charge_e": -0.07}], "trapped_electrons": {"of_the_highest_filled_level": "In with 3 O has 16% (and gains 0.59 e), Ga with 3 O has 15% (and gains 0.56 e)", "closest_of_those_metals": "In–Ga at 2.73 Å, against 3.47 in the perfect film"}}, "end_over_the_start_eV": {"r²SCAN": -0.41, "HSE06": -0.37, "DD-PBE0": -0.31, "HISS": -0.16, "HSE06, relaxed": -0.37}, "barrier_eV": {"r²SCAN": 1.18, "HSE06": 1.33, "DD-PBE0": 1.41, "HISS": 1.66, "HSE06, relaxed": 1.32}, "barrier's_range_across_methods": {"eV": 0.48, "percent_of_their_mean": 35}, "zero-point_change_eV": -0.15, "rates": {"100 °C": {"prefactor_THz": 5500.0, "log10_of_the_rate_per_second": {"r²SCAN": -0.2, "HSE06": -2.2, "DD-PBE0": -3.4, "HISS": -6.7, "HSE06, relaxed": -2.1}, "range_in_decades": 6.5, "H's_rate_over_D's": 4.2}, "250 °C": {"prefactor_THz": 1400.0, "log10_of_the_rate_per_second": {"r²SCAN": 3.8, "HSE06": 2.3, "DD-PBE0": 1.5, "HISS": -0.9, "HSE06, relaxed": 2.4}, "range_in_decades": 4.6, "H's_rate_over_D's": 2.5}, "400 °C": {"prefactor_THz": 730.0, "log10_of_the_rate_per_second": {"r²SCAN": 6.0, "HSE06": 4.9, "DD-PBE0": 4.3, "HISS": 2.4, "HSE06, relaxed": 5.0}, "range_in_decades": 3.6, "H's_rate_over_D's": 2.0}}}]}], "note_on_the_runs": "A run of rough relaxations has up to four, with the time of all and the steps of the longest.", "run_times": ["rough r²SCAN relaxations of a search, in our DFT code, 8 runs (175 atoms): 530 to 1,432 s each on 4 vCPUs (AMD EPYC, Intel Xeon).", "rough r²SCAN bands, with their saddles and descents, in our DFT code, 17 runs (175 atoms): 292 to 2,184 s each on 8 vCPUs (AMD EPYC, Intel Xeon).", "r²SCAN saddle search and single point, in our DFT code, 3 runs (175 atoms): 400 to 1,473 s each on 8 vCPUs (Intel Xeon).", "single points in HSE06, DD-PBE0, HISS, with the search for lower states, in our DFT code, 6 runs (175 atoms): 40 to 66 s each on one H100.", "HSE06 saddle search and single point, in our DFT code, 3 runs (175 atoms): 33 to 39 s each on one H100.", "r²SCAN relaxation and single point, in our DFT code, 3 runs (175 atoms): 209 to 315 s each on 8 vCPUs (AMD EPYC, Intel Xeon).", "HSE06 relaxation and single point, in our DFT code, 3 runs (175 atoms): 29 to 35 s each on one H100.", "the whole cell's rough r²SCAN force constants, by finite differences, in our DFT code, 4 runs (175 atoms): 202 to 258 s each on one H100."]}